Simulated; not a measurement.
{"property": "how strain changes a point defect's energies", "host": "4H-SiC", "formula": "SiC", "defect": "B on a site of C paired with S on a site of C", "symbol": "B_C–S_C", "method": "Plane-wave PAW DFT, in a supercell of 400 sites with one k-point at Γ, Gaussian smearing of 0.01 eV and no symmetry, at 0 K and without vibrations, dispersion or spin–orbit coupling. Each charge starts from its own lowest site, structure and spin, which a search of many sites, rebonded shapes and random moves had found in r²SCAN and HSE06, without strain and with an older build. HSE06 relaxed the atoms to 0.005 eV/Å without strain, and to 0.01 at each strain of the series. DD-r²SCAN and r²SCAN each moved the atoms again, without strain. Each method has its own lattice and elastic constants, and its cutoff's middle is 390 eV in HSE06, 450 eV in DD-r²SCAN and 450 eV in r²SCAN. DD-r²SCAN is a dielectric-dependent global hybrid on r²SCAN, whose 15.1% of exact exchange is the inverse of r²SCAN's optical permittivity. G₀W₀ gives only the slope of the host's gap, on r²SCAN's orbitals and lattice and among 6×6×2 k-points. Each relaxed cell was searched for lower electronic states, with an open shell's net spin held. A strained one starts from the unstrained structure and magnetic order, so another form may come lower under strain. Dipoles come from the stress less the perfect supercell's, averaged over the defect's own symmetry. Charged formation energies have Kumagai and Oba's correction, with r²SCAN's static permittivity and its slope in the strain. Their dipoles take the band edge's own slope, in place of the program's estimated offset.", "known_error": "Against measurements, and as a share of their mean size, HSE06 missed the volumes of 12 dopants in Si, Ge, GaAs and diamond by 20% on average, the pressure shifts of 16 levels in Si, Ge, GaAs and InP by 19%, and the traceless dipoles of 6 defects in Si and diamond by 26%, with every clear sign right. Most of those levels' shifts are largely the band's own. No other host was checked, and so no oxide or nitride.", "definitions": "Strain and stress are positive in tension. The conventional cell's a lies along x and its b in the plane of x and y, and tensors are listed as xx, yy, zz, yz, xz and xy. The elastic dipole is minus the formation energy's slope in the strain, with the atoms' chemical potentials fixed. The relaxation volume is that energy's slope in the pressure, where 1 Å³ is 6.24 meV/GPa. It's the crystal's change of volume at a fixed number of sites. An atom's listed neighbours are only its nearest, and may leave out bonds that are over about a tenth longer. A charged defect's values depend on where its electrons go, and have the Fermi level tied to the valence band's top unless they name the conduction band. Where a strain splits either edge, dipoles and slopes take its mean, while the series takes the highest valence state and the lowest conduction one. Under biaxial strain the crystal is a film on the named plane with a free face, and under uniaxial stress a bar along the named direction with free sides, both by linear elasticity. Slopes are for the printed orientation under each equivalent plane or direction. The series takes at each sign the one that lowers the energy most, as if the defect could turn. Each charge is oriented and turned by itself, so the difference of two charges' printed slopes needn't be a level's. The values hold only for the printed form and its copies under the host's symmetry. Any form on an unlike site or along an unlike bond (basal instead of along c, or the reverse) wasn't strained, though it can lie close in energy and have slopes of the other sign.", "notes": [], "host_crystal": {"space_group": "P6_3mc", "a_b_c_Å": {"HSE06": [3.073, 3.073, 10.056], "DD-r²SCAN": [3.069, 3.069, 10.048], "r²SCAN": [3.078, 3.078, 10.077]}, "volume_per_atom_Å3": {"HSE06": 10.28, "DD-r²SCAN": 10.25, "r²SCAN": 10.33}, "bulk_modulus_GPa": {"HSE06": 233, "DD-r²SCAN": 235, "r²SCAN": 227}, "elastic_constants_in_HSE06_GPa": {"C11": 528, "C12": 115, "C13": 58, "C33": 577, "C44": 171, "C66": 207}, "band_gap_eV": {"HSE06": 3.15, "DD-r²SCAN": 3.51, "r²SCAN": 2.61}, "gap_under_pressure_meV_per_GPa": {"HSE06": 2.4, "DD-r²SCAN": 3.0, "r²SCAN": 2.2, "G₀W₀": 4.4}, "dipole_to_add_per_unit_charge_for_the_conduction_band_in_HSE06_eV": [-2.6, -2.6, 6.7, 0.0, 0.0, 0.0]}, "states": [{"charge": 1, "net_spin_μB": 0, "structure_in_HSE06": {"point_group_within_0.1_Å": "m", "in_words": "One S has 4 Si at 2.17 to 2.20 Å, and lies on a site of C, which in the perfect crystal has 4 neighbours at a mean 1.88 Å. One B has 4 Si at 1.87 to 1.92 Å, and lies on a site of C, which in the perfect crystal has 4 neighbours at a mean 1.88 Å. The host's other largest moves are Si by 0.31 Å and Si by 0.30 Å.", "nearest_atoms_Å": ["S 0.00 -0.89 -1.29", "B 0.00 0.89 1.29", "Si 0.00 1.19 -0.56", "Si -1.58 0.00 1.90", "Si 1.58 0.00 1.90", "Si 0.00 2.71 1.91", "Si -1.77 -1.91 -0.53", "Si 0.00 -0.89 -3.46", "Si 1.77 -1.91 -0.53"]}, "Bader_charges_and_volumes_in_HSE06": "S -1.64 e and 19.8 Å³; B -2.86 e and 17.1 Å³; the perfect host's C -2.87 e and 16.3 Å³; the perfect host's Si +2.87 e and 4.3 Å³", "elastic_dipole_eV": {"HSE06": [22.5, 22.4, 16.9, -0.6, 0.0, 0.0], "DD-r²SCAN": [22.9, 22.8, 17.2, -0.6, 0.0, 0.0], "r²SCAN": [22.6, 22.4, 16.8, -0.6, 0.0, 0.0]}, "relaxation_volume_Å3": {"HSE06": 14.2, "DD-r²SCAN": 14.3, "r²SCAN": 14.5}, "relaxation_volume_with_the_Fermi_level_at_the_conduction_band_Å3": {"HSE06": 14.6, "DD-r²SCAN": 14.8, "r²SCAN": 14.9}, "slopes_of_the_formation_energy": {"meV_per_%_of_biaxial_strain": {"(0 0 1)": {"HSE06": -416, "DD-r²SCAN": -426, "r²SCAN": -420}}, "meV_per_%_of_strain_under_uniaxial_stress": {"[1 0 0]": {"HSE06": -165, "DD-r²SCAN": -171, "r²SCAN": -169}, "[1 1 0], [0 1 0]": {"HSE06": -164, "DD-r²SCAN": -169, "r²SCAN": -168}}}}, {"charge": 0, "net_spin_μB": 1, "structure_in_HSE06": {"point_group_within_0.04_Å": "1", "in_words": "One S has 4 Si at 2.15 to 2.28 Å, and lies on a site of C, which in the perfect crystal has 4 neighbours at a mean 1.88 Å. One B has 4 Si at 1.87 to 1.92 Å, and lies on a site of C, which in the perfect crystal has 4 neighbours at a mean 1.88 Å. The host's other largest moves are Si by 0.47 Å. The largest moments, in μB, are 0.18 on Si.", "nearest_atoms_Å": ["S -0.79 0.48 1.28", "B 0.79 -0.48 -1.28", "Si -0.80 0.44 -0.92", "Si 0.77 -2.28 -0.64", "Si 2.33 0.44 -0.64", "Si 0.77 -0.47 -3.21", "Si -2.53 -0.59 1.97", "Si 0.98 -0.59 1.95", "Si -0.77 2.63 2.04"]}, "Bader_charges_and_volumes_in_HSE06": "S -1.62 e and 19.9 Å³; B -2.87 e and 17.1 Å³", "elastic_dipole_eV": {"HSE06": [21.6, 23.2, 20.2, -0.4, 0.5, 0.0], "DD-r²SCAN": [21.9, 23.3, 20.9, -0.4, 0.5, 0.0], "r²SCAN": [21.4, 22.9, 20.1, -0.4, 0.5, 0.0]}, "relaxation_volume_Å3": {"HSE06": 14.9, "DD-r²SCAN": 15.0, "r²SCAN": 15.2}, "slopes_of_the_formation_energy": {"meV_per_%_of_biaxial_strain": {"(0 0 1)": {"HSE06": -408, "DD-r²SCAN": -414, "r²SCAN": -408}}, "meV_per_%_of_strain_under_uniaxial_stress": {"[1 0 0]": {"HSE06": -151, "DD-r²SCAN": -157, "r²SCAN": -154}, "[1 1 0], [0 1 0]": {"HSE06": -166, "DD-r²SCAN": -169, "r²SCAN": -167}}}}, {"charge": -1, "net_spin_μB": 0, "structure_in_HSE06": {"point_group_within_0.1_Å": "1", "in_words": "One S has 3 Si at 2.14 to 2.19 Å and 1 Si at 2.45 Å, and lies on a site of C, which in the perfect crystal has 4 neighbours at a mean 1.88 Å. One B has 4 Si at 1.87 to 1.92 Å, and lies on a site of C, which in the perfect crystal has 4 neighbours at a mean 1.88 Å. The host's other largest moves are Si by 0.66 Å.", "nearest_atoms_Å": ["S -0.79 0.49 1.29", "B 0.79 -0.49 -1.29", "Si -0.80 0.43 -0.89", "Si 0.77 -2.29 -0.65", "Si 2.33 0.43 -0.65", "Si 0.77 -0.48 -3.21", "Si -2.51 -0.60 1.95", "Si 0.96 -0.60 1.93", "Si -0.77 2.80 2.10"]}, "Bader_charges_and_volumes_in_HSE06": "S -1.59 e and 19.9 Å³; B -2.87 e and 17.1 Å³", "elastic_dipole_eV": {"HSE06": [20.8, 25.4, 23.5, 0.2, 0.5, 0.1], "DD-r²SCAN": [21.1, 25.7, 24.2, 0.3, 0.5, 0.1], "r²SCAN": [20.5, 24.9, 23.1, 0.1, 0.5, 0.1]}, "relaxation_volume_Å3": {"HSE06": 16.0, "DD-r²SCAN": 16.1, "r²SCAN": 16.1}, "relaxation_volume_with_the_Fermi_level_at_the_conduction_band_Å3": {"HSE06": 15.6, "DD-r²SCAN": 15.7, "r²SCAN": 15.8}, "slopes_of_the_formation_energy": {"meV_per_%_of_biaxial_strain": {"(0 0 1)": {"HSE06": -416, "DD-r²SCAN": -425, "r²SCAN": -413}}, "meV_per_%_of_strain_under_uniaxial_stress": {"[1 0 0]": {"HSE06": -137, "DD-r²SCAN": -142, "r²SCAN": -138}, "[1 1 0]": {"HSE06": -179, "DD-r²SCAN": -184, "r²SCAN": -179}, "[0 1 0]": {"HSE06": -177, "DD-r²SCAN": -182, "r²SCAN": -178}}}}], "levels": [{"transition": "(+1/0)", "notes": ["These charges' lowest forms are different centres, on unlike sites, along unlike axes or with their parts exchanged. So this level and its shifts hold only if the defect can move from one to the other."], "above_the_valence_band_eV": {"HSE06": 2.86, "DD-r²SCAN": 2.97, "r²SCAN": 2.36}, "growth_of_its_distance_from_the_valence_band_meV_per_GPa": {"HSE06": 5, "DD-r²SCAN": 5, "r²SCAN": 4}, "growth_of_its_distance_from_the_conduction_band_meV_per_GPa": {"HSE06": -2, "DD-r²SCAN": -2, "r²SCAN": -2}}, {"transition": "(0/-1)", "above_the_valence_band_eV": {"HSE06": 3.01, "DD-r²SCAN": 3.19, "r²SCAN": 2.57}, "growth_of_its_distance_from_the_valence_band_meV_per_GPa": {"HSE06": 7, "DD-r²SCAN": 7, "r²SCAN": 6}, "growth_of_its_distance_from_the_conduction_band_meV_per_GPa": {"HSE06": -4, "DD-r²SCAN": -4, "r²SCAN": -4}}], "agreement_of_the_methods": "Each of the defect's volumes and slopes has 3 methods. Of the 18 that aren't close to zero, they agree on every sign, and their range is a median 3% of the largest size. They agree on the order of the charges' volumes.", "series_in_HSE06": {"hydrostatic_pressure": {"volume_change_%": [-1.5, 0.0, 1.5], "pressure_GPa": [3.6, 0.0, -3.38], "band_gap_eV": [3.154, 3.146, 3.137], "charge_+1": {"change_in_formation_energy_meV": [312, 0, -306], "the_same_at_the_conduction_band_meV": [320, 0, -315], "mean_distance_from_S_to_its_4_nearest_Si_Å": [2.172, 2.183, 2.193], "mean_distance_from_B_to_its_4_nearest_Si_Å": [1.894, 1.903, 1.913]}, "charge_0": {"change_in_formation_energy_meV": [328, 0, -322], "mean_distance_from_S_to_its_4_nearest_Si_Å": [2.192, 2.204, 2.215], "mean_distance_from_B_to_its_4_nearest_Si_Å": [1.892, 1.902, 1.912]}, "charge_-1": {"change_in_formation_energy_meV": [351, 0, -346], "mean_distance_from_S_to_its_3_nearest_Si_Å": [2.153, 2.162, 2.17], "mean_distance_from_B_to_its_4_nearest_Si_Å": [1.893, 1.902, 1.912]}, "(+1/0)_between_different_centres_above_the_valence_band_eV": [2.874, 2.858, 2.842], "(0/-1)_above_the_valence_band_eV": [3.032, 3.009, 2.985]}, "biaxial_strain_on_(0 0 1)": {"strain_%": [-2.0, -1.0, 0.0, 1.0, 2.0], "stress_GPa": [-13.71, -6.58, 0.0, 6.06, 11.62], "volume_change_per_unit_strain": 1.8, "band_gap_eV": [2.986, 3.073, 3.146, 3.145, 3.042], "rise_of_the_valence_top_beyond_its_mean_slope_meV": [14, 3, 0, 62, 158], "charge_+1": {"change_in_formation_energy_meV": [861, 423, 0, -350, -659], "the_same_at_the_conduction_band_meV": [701, 350, 0, -351, -763], "mean_distance_from_S_to_its_4_nearest_Si_Å": [2.157, 2.169, 2.183, 2.196, 2.21], "mean_distance_from_B_to_its_4_nearest_Si_Å": [1.878, 1.891, 1.903, 1.916, 1.929]}, "charge_0": {"change_in_formation_energy_meV": [808, 406, 0, -409, -820], "mean_distance_from_S_to_its_4_nearest_Si_Å": [2.177, 2.19, 2.204, 2.217, 2.229], "mean_distance_from_B_to_its_4_nearest_Si_Å": [1.878, 1.89, 1.902, 1.914, 1.927]}, "charge_-1": {"change_in_formation_energy_meV": [793, 407, 0, -483, -1009], "mean_distance_from_S_to_its_3_nearest_Si_Å": [2.143, 2.152, 2.162, 2.171, 2.18], "mean_distance_from_B_to_its_4_nearest_Si_Å": [1.878, 1.89, 1.902, 1.914, 1.927]}, "(+1/0)_between_different_centres_above_the_valence_band_eV": [2.805, 2.841, 2.858, 2.799, 2.696], "(0/-1)_above_the_valence_band_eV": [2.995, 3.01, 3.009, 2.935, 2.821], "notes": ["At -2%, (0/-1) lies in the conduction band, so the charge -1 isn't stable in the gap there, though the supercell holds it."]}, "uniaxial_stress_along_[1 0 0]_unless_another_is_named": {"strain_%": [-1.0, 0.0, 1.0], "stress_GPa": [-5.12, 0.0, 4.87], "volume_change_per_unit_strain": 0.71, "band_gap_eV": [3.04, 3.146, 3.068], "rise_of_the_valence_top_beyond_its_mean_slope_meV": [55, 0, 50], "charge_+1": {"direction": ["[1 1 0]", null, "[1 0 0]"], "change_in_formation_energy_meV": [218, 0, -116], "the_same_at_the_conduction_band_meV": [112, 0, -194], "mean_distance_from_S_to_its_4_nearest_Si_Å": [2.177, 2.183, 2.188], "mean_distance_from_B_to_its_4_nearest_Si_Å": [1.899, 1.903, 1.909]}, "charge_0": {"direction": ["[1 0 0]", null, "[1 1 0]"], "change_in_formation_energy_meV": [148, 0, -173], "mean_distance_from_S_to_its_4_nearest_Si_Å": [2.199, 2.204, 2.208], "mean_distance_from_B_to_its_4_nearest_Si_Å": [1.897, 1.902, 1.907]}, "charge_-1": {"direction": ["[1 0 0]", null, "[1 1 0]"], "change_in_formation_energy_meV": [78, 0, -237], "mean_distance_from_S_to_its_3_nearest_Si_Å": [2.156, 2.162, 2.164], "mean_distance_from_B_to_its_4_nearest_Si_Å": [1.897, 1.902, 1.907]}, "(+1/0)_between_different_centres_above_the_valence_band_eV": [2.788, 2.858, 2.801], "(0/-1)_above_the_valence_band_eV": [2.939, 3.009, 2.945]}}, "run_times": ["HSE06 relaxation and search for lower states of the perfect supercell, in the DFT code (400 atoms): 36 s on one H200.", "HSE06 relaxation and search for lower states, in the DFT code, 3 runs (400 atoms): 33 to 37 s each on one H100.", "HSE06 relaxations and searches for lower states under strain of the perfect supercell, in the DFT code, 3 runs (400 atoms): 63 to 113 s each on one H200.", "HSE06 relaxations and searches for lower states under strain of the perfect supercell, in the DFT code (400 atoms): 61 s on one H100.", "HSE06 relaxations and searches for lower states under strain, in the DFT code, 3 runs (400 atoms): 208 to 244 s each on one H100.", "DD-r²SCAN relaxation and search for lower states of the perfect supercell, in the DFT code (400 atoms): 45 s on one H100.", "DD-r²SCAN relaxation and search for lower states, in the DFT code, 3 runs (400 atoms): 46 to 49 s each on one H100.", "r²SCAN relaxation and search for lower states of the perfect supercell, in the DFT code (400 atoms): 122 s on 16 vCPUs (AMD EPYC).", "r²SCAN relaxation and search for lower states, in the DFT code, 3 runs (400 atoms): 170 to 271 s each on 16 vCPUs (AMD EPYC 9755, Intel Xeon 6975P-C)."]}